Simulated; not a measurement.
{"material": "amorphous Ge₃₄Si₁₉Se₃₇.₆Te₉.₄", "family": "chalcogenide glasses", "design": {"Ge": 34, "As": 0, "Sb": 0, "Si": 19, "Ga": 0, "chalcogens": {"Se": 80, "Te": 20}}, "nominal_atomic_percent": {"Ge": 34, "Si": 19, "Se": 37.6, "Te": 9.4}, "method": "One small cell of this glass, which a learned potential quenched from the melt. r²SCAN-D3 in the DFT code relaxed the atoms without spin, in a cell whose volume the potential had set, and HSE06 was run on the result. A gap lies between a cell's highest filled and lowest empty levels at Γ. The gap without tail states leaves about four orbitals per hundred atoms out of each band. The formation energy is from the elements' crystals, with no correction. The quench is many orders of magnitude faster than any real melt's, and the glass has no hydrogen or pores, so a deposited film may be denser or lighter. This composition may crystallise or unmix when it is really melted. In tests r²SCAN-D3 lowered the potential's resting cells by 20 to 75 meV/atom, so the potential's structures are approximate.", "check_against_measurements": "None of these values has been checked against measurements.", "atoms_in_the_cell": {"Ge": 27, "Se": 30, "Si": 15, "Te": 8}, "shows_crystalline_order": false, "formation_energy_ev_per_atom": -0.105, "r2scan_gap_ev": 0.714, "r2scan_gap_without_tail_states_ev": 1.468, "hse06_gap_ev": 1.011, "hse06_gap_without_tail_states_ev": 1.805, "relaxation": {"converged": true, "steps": 17, "energy_change_ev": -2.008, "largest_force_left_ev_per_angstrom": 0.06}, "structure_from_the_learned_potential": {"cubic_cell_side_angstrom": 13.188, "positions_angstrom": {"Ge": [[4.435, 10.439, 6.253], [8.122, 5.68, 11.335], [1.762, 10.556, 2.798], [4.686, 5.22, 6.725], [7.792, 2.534, 5.07], [4.828, 11.739, 4.118], [7.183, 0.94, 6.938], [9.52, 2.874, 3.37], [10.684, 6.858, 5.213], [1.148, 8.911, 4.535], [4.855, 8.348, 11.682], [6.011, 5.769, 0.987], [11.067, 1.034, 0.381], [12.474, 2.985, 0.98], [2.8, 8.536, 6.337], [8.244, 4.109, 9.234], [9.474, 5.429, 3.265], [6.685, 7.384, 8.417], [7.149, 9.344, 11.906], [7.211, 11.852, 8.337], [7.037, 4.7, 5.883], [8.773, 1.479, 1.442], [5.395, 1.716, 13.083], [5.738, 2.252, 3.585], [7.383, 7.942, 0.882], [1.269, 2.089, 12.884], [0.882, 9.817, 12.3]], "Se": [[7.831, 0.24, 11.45], [4.612, 11.82, 11.601], [12.717, 5.441, 5.092], [2.056, 13.088, 0.329], [8.654, 5.762, 7.369], [5.129, 0.72, 5.475], [12.406, 5.366, 8.962], [11.521, 4.307, 12.127], [7.194, 9.398, 2.815], [11.39, 8.53, 6.993], [8.384, 8.095, 10.18], [3.279, 3.851, 5.196], [2.503, 12.402, 4.083], [3.34, 3.008, 1.076], [1.137, 11.051, 10.256], [11.528, 1.892, 4.279], [3.955, 8.703, 9.467], [6.391, 0.436, 1.904], [9.646, 11.795, 8.6], [3.775, 9.618, 1.812], [7.198, 5.939, 3.814], [4.409, 7.236, 4.936], [10.998, 8.98, 3.418], [8.982, 12.157, 4.343], [1.867, 5.746, 11.467], [9.877, 11.015, 0.802], [12.406, 11.941, 5.619], [0.154, 6.575, 1.565], [11.535, 13.071, 11.457], [10.221, 2.318, 8.993]], "Si": [[2.155, 6.546, 0.416], [3.711, 5.238, 1.617], [12.22, 9.699, 5.268], [2.91, 8.698, 13.1], [3.064, 5.66, 3.856], [9.725, 0.26, 10.14], [12.082, 3.366, 10.037], [9.207, 10.402, 2.874], [0.527, 11.467, 0.907], [6.744, 11.502, 10.735], [0.913, 6.648, 3.755], [3.351, 10.852, 9.932], [12.812, 6.069, 11.103], [11.135, 12.847, 3.928], [11.633, 12.305, 1.659]], "Te": [[6.947, 9.664, 6.785], [1.039, 2.082, 10.17], [5.357, 5.742, 11.478], [6.045, 2.75, 8.579], [9.682, 6.732, 0.944], [3.792, 12.332, 7.963], [11.955, 8.359, 11.614], [7.482, 3.497, 0.24]]}}, "structure_relaxed_by_dft": {"cubic_cell_side_angstrom": 13.188, "positions_angstrom": {"Ge": [[4.43, 10.348, 5.881], [8.292, 6.191, 11.232], [1.743, 10.376, 2.829], [4.776, 5.026, 7.074], [7.74, 2.466, 5.088], [4.834, 11.857, 3.886], [6.694, 0.996, 6.823], [9.664, 2.835, 3.593], [10.604, 6.994, 5.362], [1.309, 8.735, 4.632], [4.938, 8.569, 11.706], [6.057, 5.608, 1.289], [11.003, 1.032, 0.457], [12.381, 3.1, 1.104], [3.224, 8.157, 6.148], [8.063, 4.028, 9.489], [9.752, 5.403, 3.173], [6.466, 7.656, 8.386], [7.164, 9.819, 11.907], [7.168, 12.023, 8.134], [7.009, 4.64, 5.944], [8.789, 1.686, 1.547], [5.588, 1.416, 13.167], [5.733, 2.305, 3.547], [7.051, 8.095, 1.041], [1.149, 1.995, 13.069], [0.965, 9.773, 12.323]], "Se": [[7.63, 0.7, 10.942], [4.486, 12.177, 11.24], [12.601, 5.487, 5.173], [2.018, 13.053, 0.573], [8.486, 5.696, 7.639], [4.807, 0.772, 5.317], [12.487, 5.348, 9.082], [11.541, 4.305, 12.175], [7.279, 9.31, 3.168], [11.349, 8.656, 7.132], [8.21, 8.45, 10.134], [3.255, 3.836, 5.485], [2.411, 12.26, 4.097], [3.48, 2.991, 0.425], [1.166, 10.985, 10.262], [11.727, 1.755, 4.264], [4.032, 8.696, 9.468], [6.746, 0.374, 2.025], [9.608, 11.997, 8.418], [3.8, 9.968, 1.592], [7.384, 5.678, 3.737], [4.446, 7.204, 4.168], [11.181, 8.917, 3.502], [9.105, 12.121, 4.372], [1.919, 5.659, 11.588], [9.854, 10.86, 0.921], [12.565, 11.884, 5.678], [0.194, 6.519, 1.598], [11.239, 12.887, 11.596], [10.446, 2.342, 8.995]], "Si": [[2.25, 6.472, 0.556], [3.696, 4.962, 1.68], [12.4, 9.612, 5.41], [2.977, 8.629, 13.154], [3.037, 5.44, 3.905], [9.742, 0.346, 10.059], [12.21, 3.324, 10.151], [9.272, 10.274, 3.036], [0.504, 11.352, 0.966], [6.633, 11.8, 10.482], [0.919, 6.504, 3.823], [3.348, 10.885, 9.697], [12.919, 6.078, 11.217], [11.294, 12.716, 3.986], [11.591, 12.198, 1.663]], "Te": [[7.002, 9.814, 6.733], [1.067, 1.939, 10.418], [5.587, 5.978, 11.58], [5.538, 2.78, 8.491], [9.315, 6.732, 0.566], [3.416, 12.107, 7.579], [12.032, 8.344, 11.668], [7.405, 3.453, 0.107]]}}, "run_times": ["a learned potential's quench at 0.5 K/ps in LAMMPS, 4 melts to a run, 4 runs (400 to 401 atoms): 5,871 to 7,648 s each on 4 vCPUs (AMD EPYC).", "a learned potential's quench of 6 small cells in LAMMPS (80 atoms): 277 s on 4 vCPUs (AMD EPYC).", "r²SCAN-D3 relaxation, 6 runs (78 to 80 atoms): 104 to 204 s each on 16 vCPUs (AMD EPYC, Intel Xeon).", "r²SCAN-D3 single point, 6 runs (78 to 80 atoms): 8 to 19 s each on 16 vCPUs (AMD EPYC, Intel Xeon).", "HSE06 single point, 6 runs (78 to 80 atoms): 31 to 72 s each on 16 vCPUs (AMD EPYC, Intel Xeon)."]}